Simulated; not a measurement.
{"formula": "Zn4FeSe5", "space_group": "Cm", "property": "magnetic ground state among collinear orders", "method": {"name": "r²SCAN", "program": "dft", "known_error": "On insulators without a U in our tests, it told rightly whether a magnet has a net moment or is an antiferromagnet in 124 of 135, missed measured ordered moments by 0.4 μB on average, and gave an order to 9 of 22 that really have none. Its competing phases and elements may have used any of our builds. Put on one zero, their energies agreed within 0.13 meV per atom in nine of ten, but about one magnetic run in fifty ended in another state."}, "notes": ["The moments are spins alone, and a site's is that within a sphere whose radius is about 0.4 of its atom's shortest bond.", "A label such as Se1 counts that element's sites, in the structure's order."], "caution": "Some of these results are doubtful; see the notes after them.", "structure": {"cell": {"a": 13.308, "b": 4.005, "c": 9.825, "beta": 119.6}, "sites": [["Zn", "2a", 0, 0, 0], ["Zn", "2a", 0.1999, 0, 0.7983], ["Zn", "2a", 0.3999, 0, 0.5999], ["Zn", "2a", 0.6009, 0, 0.3998], ["Fe", "2a", 0.7991, 0, 0.1976], ["Se", "2a", 0, 0, 0.2493], ["Se", "2a", 0.2002, 0, 0.0491], ["Se", "2a", 0.4001, 0, 0.8496], ["Se", "2a", 0.5996, 0, 0.649], ["Se", "2a", 0.8001, 0, 0.4489]], "relaxed_in": "r²SCAN", "starting_structure": "a guess, made by putting other elements into another crystal's structure, and relaxing or resizing it with learned potentials"}, "values": {"magnetic_order": "antiferromagnetic", "kind_of_order_is_decided_in_this_method": true, "net_moment_μB_per_formula_unit": 0.0, "site_moments_μB": {"Fe": [3.32, -3.32], "Se1": [0.03, -0.03], "Se5": [0.03, -0.03]}, "list_of_orders_from_another_structure_or_filling": [{"order": "the ground state's order (spins opposed in all of the Fe–Fe pairs at 4.03 Å, half at 6.97 Å and half at 8.90 Å)", "energy_meV_per_magnetic_atom": -54}, {"order": "spins opposed in none of the Fe–Fe pairs at 4.03 Å, none at 6.97 Å and all at 8.90 Å", "energy_meV_per_magnetic_atom": -1.0}, {"order": "spins opposed in none of the Fe–Fe pairs at 4.03 Å, all at 6.97 Å and all at 8.90 Å", "energy_meV_per_magnetic_atom": -0.7}, {"order": "spins opposed in none of the Fe–Fe pairs at 4.03 Å, all at 6.97 Å and none at 8.90 Å", "energy_meV_per_magnetic_atom": -0.5}, {"order": "parallel spins", "energy_meV_per_magnetic_atom": 0}]}, "ground_state": {"method": "r²SCAN", "program": "dft", "energy_above_hull_meV_per_atom": 33}, "notes_on_the_results": {"notes": ["By their coarse meshes of k-points, the list's energies can be several meV off.", "The runs in the list of orders had another structure, spin state or filling of the orbitals than the ground state, so their energies don't measure the coupling of its spins.", "Spins are opposed in all of the Fe–Fe pairs at 4.01 Å. The spins form alternating (1 1 −1) layers, 3.7 Å apart.", "This is the lowest state found from six collinear starts. The list's distances and energies, per Fe, are from rougher runs with fewer k-points, on the structure to which parallel spins first relaxed. With the two compared states relaxed and with the full k-points, this state lies 44 meV per Fe below parallel spins. The list leaves out the state without moments, which lies at +2340.", "Parallel spins gain 21 meV per Fe by a distortion that changes the crystal's symmetry, to which an opposed order led, and the comparison allows for that.", "In its magnetic order, a distortion strains the crystal by up to 0.7% and shifts atoms by up to 0.02 Å, which is averaged out in the structure that is given.", "Without a U, the gap in r²SCAN of a compound with moments on an open d shell can be several times too narrow."]}}